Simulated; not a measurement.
{"material": "F-43m SiC(110) on I4/mmm Ba₄As₂O(001)", "family": "junctions of semiconductors and insulators", "design": {"substrate": "Ba4As2O", "film": "SiC", "fit": 1}, "method": "One abrupt interface between two stoichiometric slabs in vacuum, at 0 K, with the film strained to the substrate. Indices are on the axes of each space group's standard setting. Each crystal was relaxed beforehand in r²SCAN+rVV10 in VASP. The learned potential PET-MAD ranked its faces and endings, and with D3 chose the arrangement, and but for magnetic metals and some other magnets set the film's thinning and inner displacements and each slab's far face, which DFT holds as they are. r²SCAN+rVV10 in our DFT code (PAW, 480 eV, dipole correction) relaxed up to 6 Å on each side of the interface, and the same atoms of each slab alone, for up to three pairs of endings. The values are those of the pair with the highest work of separation less the cost of its two cuts, which is the potential's less what the bare slabs gain in DFT. Band edges are those of the unstrained bulk crystals in HSE06, plus any spin–orbit shift from r²SCAN in VASP, lined up by the atoms' potentials in each slab's middle, and followed to the interface along any field there.", "check_against_measurements": {"summary": "The valence offsets were compared with published measurements on 103 pairs, whatever face was measured, and the conduction offsets on 40, many of them derived from measured gaps. They were 0.91 and 0.93 eV off (root mean square). Half of the valence offsets were within 0.38 eV, but 19 missed by over 1 eV, and the worst by 3.9 eV. Sorted afterwards, those with a face that is said to be made neutral by a partly filled plane, or with a warning of a field, did no better than predicting no change, and those with a gap of over 6 eV were about 1.2 eV off. The work and the dipole are unchecked. About a fifth of the library was added after this comparison: most of its magnets, ordered alloys and semimetals, every crystal of over 24 atoms, and those with Pr, Nd or a noble gas.", "properties": {"valence offset": {"bar": "missed, with a mean error in a change of 0.92 eV, against a bar of 0.35 and 1.76 for predicting no change", "least_change_taken_as_resolved": "0.95 eV"}, "conduction offset": {"bar": "missed, with a mean error in a change of 0.70 eV, against a bar of 0.35 and 1.42 for predicting no change", "least_change_taken_as_resolved": "0.95 eV"}}}, "known_limit": "Our DFT code often warns that a k-mesh, which is shifted off Γ, lacks the crystal's symmetry. For 107 bulk crystals with that warning, the HSE06 gaps were within 0.1 eV of VASP's. Its effect on the slabs is untested.", "warnings": ["Nothing tests how far the two crystals would react in time, or whether this interface could be grown. Other faces, endings or oxygen contents can give very different values."], "caution": "Some of these results are doubtful; see the notes after them.", "substrate": {"formula": "Ba4As2O", "space_group": "I4/mmm", "lattice_lengths_A": [5.136, 5.136, 17.242], "face": "(001)", "cells_in_the_ending": 1, "outer_planes_before_relaxing": "Ba, As at 0.7 Å", "on_the_relaxed_bare_face": "each element's outermost atom lies at a depth of 0.0 Å for Ba, 0.7 Å for As and 2.5 Å for O", "hse06_gap_eV": 1.13, "r2scan_rvv10_gap_without_spin_orbit_coupling_eV": 0.94, "spin_orbit_coupling_included": true, "bare_ionisation_energy_eV": 3.28, "bare_electron_affinity_eV": 2.14}, "film": {"formula": "SiC", "space_group": "F-43m", "lattice_lengths_A": [4.35, 4.35, 4.35], "face": "(110)", "cells_in_the_ending": 1, "outer_planes_before_relaxing": "SiC, SiC at 1.5 Å", "on_the_relaxed_bare_face": "each element's outermost atom lies at a depth of 0.0 Å for C and 0.2 Å for Si", "note": "The lattice lengths are the unstrained crystal's, and the bare levels the strained film's.", "hse06_gap_eV": 2.22, "r2scan_rvv10_gap_without_spin_orbit_coupling_eV": 1.68, "spin_orbit_coupling_included": false, "bare_ionisation_energy_eV": 6.7, "bare_electron_affinity_eV": 4.48}, "fit": "6 cells of SiC(110) on 3 of Ba₄As₂O(001), with [1-1-2] along [010], in 79.1 Å² and 207 atoms; the film is strained by +2.2% and −3.6% in the plane and +0.7% along its normal", "values": {"valence_offset_eV": -0.99, "conduction_offset_eV": 0.11, "work_of_separation_J_per_m2": 1.03, "shortest_distance_across_A": 2.47, "interface_dipole_eV": 2.44, "alignment": "between types I and II, as the two conduction edges are nearly level"}, "standard_errors": {}, "definitions": {"valence_offset_eV": "The film's valence edge less the substrate's.", "conduction_offset_eV": "The film's conduction edge less the substrate's.", "work_of_separation_J_per_m2": "The energy to part the interface into two relaxed slabs, with the film still strained.", "shortest_distance_across_A": "The shortest distance between an atom of the substrate and one of the film.", "interface_dipole_eV": "How far joining raises the film's levels against the substrate's, from where a common vacuum level puts them."}, "search": ["the learned potential PET-MAD, with D3's dispersion, relaxed 32 placings, and has a work of separation of 1.06 J/m² for this one", "Ba₄As₂O ends, before relaxing and in one cell of its face, in Ba, As at 0.7 Å", "SiC ends, before relaxing and in one cell of its face, in SiC, SiC at 1.5 Å"], "other_endings": [], "bonding": "shortest distance across 2.47 Å (Si–As, the film's atom first); contacts within 1.17 times their covalent radii and 0.7 Å of both atoms' shortest: Si–As 3.8 per nm² at 2.47–2.68 Å, C–Ba 7.6 per nm² at 2.76–2.93 Å, Si–Ba 7.6 per nm² at 3.00–3.25 Å", "structure": {"cell_A": [[5.136, 0.0, 0.0], [0.0, 15.408, 0.0], [0.0, 0.0, 56.0]], "symbols": "Ba As Ba Ba O As Ba Ba As Ba Ba O As Ba Ba As Ba Ba O As Ba Ba As Ba Ba O As Ba Ba As Ba Ba O As Ba Ba As Ba Ba O As Ba Ba As Ba Ba O As Ba Ba As Ba Ba O As Ba Ba As Ba Ba O As Ba Si C Si C Si C Si C Si C Si C Si C Si C Si C Si C Si C Si C Si C Si C Si C Si C Si C Si C Si C Si C Si C Si C Si C Si C Si C Si C Si C Si C Si C Si C Si C Si C Si C Si C Si C Si C Si C Si C Si C Si C Si C Si C Si C Si C Si C Si C Si C Si C Si C Si C Si C Si C Si C Si C Si C Si C Si C Si C Si C Si C Si C Si C Si C Si C Si C Si C Si C Si C Si C Si C Si C Si C", "substrate_atoms": 63, "positions_from_the_learned_potential_A": [[0.0, 0.01, 6.71], [2.56, 2.57, 7.44], [2.57, 0.0, 9.69], [5.13, 2.57, 9.69], [0.0, 0.0, 9.27], [2.57, 2.57, 12.18], [0.0, 0.0, 12.86], [2.57, 2.57, 15.44], [0.0, 0.0, 16.12], [0.0, 2.57, 18.46], [2.57, 0.0, 18.46], [2.57, 2.57, 18.46], [0.0, 0.0, 20.8], [2.57, 2.57, 21.48], [0.0, 0.0, 24.06], [2.57, 2.57, 24.74], [2.45, 0.03, 27.18], [5.12, 2.6, 26.88], [5.02, 15.37, 26.71], [5.02, 2.63, 29.89], [4.36, 14.88, 30.29], [0.0, 5.15, 6.71], [2.56, 7.7, 7.44], [2.57, 5.14, 9.69], [5.13, 7.71, 9.69], [0.0, 5.14, 9.27], [2.57, 7.7, 12.18], [0.0, 5.14, 12.86], [2.57, 7.7, 15.44], [0.0, 5.14, 16.12], [0.0, 7.7, 18.46], [2.57, 5.14, 18.46], [2.57, 7.7, 18.46], [0.0, 5.14, 20.8], [2.57, 7.7, 21.48], [0.0, 5.14, 24.06], [2.57, 7.7, 24.74], [2.62, 5.26, 26.91], [0.1, 7.67, 27.17], [0.05, 5.18, 26.56], [3.09, 7.82, 29.61], [2.45, 4.53, 30.42], [0.0, 10.29, 6.71], [2.56, 12.84, 7.44], [2.57, 10.27, 9.69], [5.13, 12.85, 9.69], [0.0, 10.28, 9.27], [2.57, 12.84, 12.18], [0.0, 10.27, 12.86], [2.57, 12.84, 15.44], [0.0, 10.27, 16.12], [0.0, 12.84, 18.46], [2.57, 10.27, 18.46], [2.57, 12.84, 18.46], [0.0, 10.27, 20.8], [2.57, 12.84, 21.48], [0.0, 10.27, 24.06], [2.57, 12.84, 24.74], [2.65, 10.3, 27.15], [0.0, 12.81, 26.99], [0.08, 10.21, 26.76], [1.74, 12.94, 29.71], [0.61, 9.79, 30.37], [0.03, 0.7, 49.05], [3.64, 15.28, 49.29], [2.78, 0.55, 47.79], [1.07, 15.29, 47.76], [0.21, 0.56, 46.18], [3.61, 15.31, 46.21], [2.78, 0.56, 44.66], [1.05, 15.3, 44.65], [0.21, 0.56, 43.11], [3.62, 15.3, 43.11], [2.78, 0.56, 41.56], [1.05, 15.3, 41.56], [0.21, 0.56, 40.01], [3.62, 15.3, 40.01], [2.78, 0.56, 38.47], [1.05, 15.3, 38.47], [0.22, 0.55, 36.92], [3.62, 15.31, 36.92], [2.78, 0.57, 35.41], [1.06, 15.29, 35.38], [0.22, 0.53, 33.81], [3.62, 15.31, 33.82], [2.52, 0.78, 32.6], [1.08, 15.22, 32.31], [1.75, 3.26, 49.05], [0.21, 2.44, 49.29], [4.49, 3.12, 47.79], [2.78, 2.45, 47.76], [1.92, 3.13, 46.18], [0.19, 2.47, 46.21], [4.49, 3.12, 44.66], [2.76, 2.46, 44.65], [1.92, 3.12, 43.11], [0.19, 2.46, 43.11], [4.49, 3.12, 41.56], [2.76, 2.46, 41.56], [1.92, 3.12, 40.01], [0.19, 2.46, 40.01], [4.49, 3.12, 38.47], [2.76, 2.46, 38.47], [1.92, 3.12, 36.93], [0.2, 2.46, 36.92], [4.5, 3.11, 35.36], [2.76, 2.47, 35.39], [1.93, 3.14, 33.83], [0.23, 2.42, 33.81], [4.51, 3.1, 32.26], [2.79, 2.5, 32.35], [0.03, 8.4, 49.05], [3.64, 7.57, 49.29], [2.78, 8.26, 47.79], [1.07, 7.59, 47.76], [0.21, 8.26, 46.18], [3.61, 7.6, 46.21], [2.78, 8.26, 44.66], [1.05, 7.6, 44.65], [0.21, 8.26, 43.11], [3.62, 7.6, 43.11], [2.78, 8.26, 41.56], [1.05, 7.6, 41.56], [0.21, 8.26, 40.01], [3.62, 7.6, 40.01], [2.78, 8.26, 38.47], [1.05, 7.6, 38.47], [0.21, 8.26, 36.93], [3.61, 7.6, 36.91], [2.77, 8.25, 35.35], [1.03, 7.61, 35.38], [0.19, 8.28, 33.81], [3.62, 7.57, 33.77], [2.75, 8.25, 32.2], [1.04, 7.64, 32.31], [3.46, 5.83, 49.05], [1.93, 5.01, 49.29], [1.07, 5.69, 47.79], [4.49, 5.02, 47.76], [3.63, 5.7, 46.18], [1.9, 5.03, 46.21], [1.07, 5.69, 44.66], [4.48, 5.03, 44.65], [3.63, 5.69, 43.11], [1.91, 5.03, 43.11], [1.07, 5.69, 41.56], [4.47, 5.03, 41.56], [3.63, 5.69, 40.01], [1.91, 5.03, 40.01], [1.07, 5.69, 38.47], [4.47, 5.03, 38.47], [3.63, 5.69, 36.92], [1.9, 5.03, 36.93], [1.04, 5.7, 35.41], [4.46, 5.02, 35.38], [3.61, 5.67, 33.81], [1.88, 5.05, 33.82], [0.76, 5.93, 32.63], [4.46, 4.96, 32.32], [1.75, 10.97, 49.05], [0.21, 10.14, 49.29], [4.49, 10.83, 47.79], [2.78, 10.15, 47.76], [1.92, 10.83, 46.18], [0.19, 10.17, 46.21], [4.49, 10.83, 44.66], [2.76, 10.17, 44.65], [1.92, 10.83, 43.11], [0.19, 10.17, 43.11], [4.49, 10.83, 41.56], [2.76, 10.17, 41.56], [1.92, 10.83, 40.01], [0.19, 10.17, 40.01], [4.49, 10.83, 38.47], [2.76, 10.17, 38.47], [1.92, 10.82, 36.92], [0.19, 10.17, 36.93], [4.48, 10.84, 35.41], [2.75, 10.15, 35.37], [1.91, 10.8, 33.8], [0.17, 10.18, 33.83], [4.19, 11.06, 32.63], [2.75, 10.1, 32.28], [3.46, 13.54, 49.05], [1.93, 12.71, 49.29], [1.07, 13.39, 47.79], [4.49, 12.72, 47.76], [3.63, 13.4, 46.18], [1.9, 12.74, 46.21], [1.07, 13.4, 44.66], [4.48, 12.74, 44.65], [3.63, 13.4, 43.11], [1.91, 12.74, 43.11], [1.07, 13.4, 41.56], [4.47, 12.74, 41.56], [3.63, 13.4, 40.01], [1.91, 12.74, 40.01], [1.07, 13.4, 38.47], [4.47, 12.74, 38.47], [3.64, 13.4, 36.92], [1.92, 12.73, 36.91], [1.09, 13.39, 35.36], [4.49, 12.75, 35.38], [3.67, 13.41, 33.8], [1.97, 12.7, 33.79], [1.14, 13.37, 32.23], [4.55, 12.76, 32.31]], "relaxed_positions_A": [[0.0, 0.01, 6.71], [2.56, 2.57, 7.44], [2.57, 0.0, 9.69], [5.13, 2.57, 9.69], [0.0, 0.0, 9.27], [2.57, 2.57, 12.18], [0.0, 0.0, 12.86], [2.57, 2.57, 15.44], [0.0, 0.0, 16.12], [0.0, 2.57, 18.46], [2.57, 0.0, 18.46], [2.57, 2.57, 18.46], [0.0, 0.0, 20.8], [2.57, 2.57, 21.48], [0.0, 0.0, 24.06], [2.57, 2.57, 24.74], [2.46, 0.05, 27.19], [5.12, 2.6, 26.85], [5.03, 15.37, 26.7], [4.97, 2.64, 29.87], [4.37, 14.85, 30.25], [0.0, 5.15, 6.71], [2.56, 7.7, 7.44], [2.57, 5.14, 9.69], [5.13, 7.71, 9.69], [0.0, 5.14, 9.27], [2.57, 7.7, 12.18], [0.0, 5.14, 12.86], [2.57, 7.7, 15.44], [0.0, 5.14, 16.12], [0.0, 7.7, 18.46], [2.57, 5.14, 18.46], [2.57, 7.7, 18.46], [0.0, 5.14, 20.8], [2.57, 7.7, 21.48], [0.0, 5.14, 24.06], [2.57, 7.7, 24.74], [2.63, 5.26, 26.91], [0.09, 7.68, 27.15], [0.04, 5.17, 26.55], [3.05, 7.83, 29.6], [2.42, 4.54, 30.39], [0.0, 10.29, 6.71], [2.56, 12.84, 7.44], [2.57, 10.27, 9.69], [5.13, 12.85, 9.69], [0.0, 10.28, 9.27], [2.57, 12.84, 12.18], [0.0, 10.27, 12.86], [2.57, 12.84, 15.44], [0.0, 10.27, 16.12], [0.0, 12.84, 18.46], [2.57, 10.27, 18.46], [2.57, 12.84, 18.46], [0.0, 10.27, 20.8], [2.57, 12.84, 21.48], [0.0, 10.27, 24.06], [2.57, 12.84, 24.74], [2.64, 10.31, 27.17], [0.03, 12.81, 26.94], [0.06, 10.21, 26.74], [1.74, 12.91, 29.69], [0.57, 9.78, 30.34], [0.03, 0.69, 49.06], [3.64, 15.27, 49.29], [2.77, 0.55, 47.8], [1.06, 15.28, 47.76], [0.21, 0.55, 46.18], [3.61, 15.3, 46.21], [2.78, 0.55, 44.66], [1.05, 15.3, 44.66], [0.21, 0.55, 43.11], [3.62, 15.3, 43.11], [2.78, 0.55, 41.57], [1.05, 15.3, 41.57], [0.21, 0.55, 40.02], [3.62, 15.3, 40.02], [2.78, 0.55, 38.47], [1.05, 15.3, 38.47], [0.22, 0.54, 36.92], [3.62, 15.3, 36.92], [2.77, 0.56, 35.4], [1.05, 15.29, 35.37], [0.22, 0.53, 33.8], [3.63, 15.3, 33.81], [2.54, 0.74, 32.57], [1.07, 15.22, 32.28], [1.74, 3.26, 49.06], [0.21, 2.43, 49.29], [4.49, 3.11, 47.8], [2.78, 2.44, 47.76], [1.92, 3.12, 46.18], [0.19, 2.46, 46.21], [4.49, 3.12, 44.66], [2.76, 2.46, 44.66], [1.92, 3.12, 43.11], [0.19, 2.46, 43.11], [4.49, 3.12, 41.57], [2.76, 2.46, 41.57], [1.92, 3.12, 40.02], [0.19, 2.46, 40.02], [4.49, 3.12, 38.47], [2.76, 2.46, 38.47], [1.92, 3.12, 36.92], [0.19, 2.45, 36.92], [4.49, 3.11, 35.36], [2.76, 2.47, 35.38], [1.92, 3.12, 33.81], [0.22, 2.42, 33.81], [4.5, 3.09, 32.26], [2.77, 2.48, 32.32], [0.03, 8.39, 49.06], [3.64, 7.57, 49.29], [2.77, 8.25, 47.8], [1.06, 7.58, 47.76], [0.21, 8.26, 46.18], [3.61, 7.6, 46.21], [2.78, 8.25, 44.66], [1.05, 7.59, 44.66], [0.21, 8.25, 43.11], [3.62, 7.59, 43.11], [2.78, 8.25, 41.57], [1.05, 7.59, 41.57], [0.21, 8.25, 40.02], [3.62, 7.59, 40.02], [2.78, 8.25, 38.47], [1.05, 7.59, 38.47], [0.2, 8.25, 36.92], [3.61, 7.59, 36.91], [2.77, 8.24, 35.35], [1.03, 7.61, 35.38], [0.18, 8.26, 33.8], [3.61, 7.57, 33.78], [2.73, 8.25, 32.22], [1.01, 7.63, 32.29], [3.46, 5.82, 49.06], [1.92, 5.0, 49.29], [1.06, 5.68, 47.8], [4.49, 5.01, 47.76], [3.63, 5.69, 46.18], [1.9, 5.03, 46.21], [1.07, 5.68, 44.66], [4.47, 5.02, 44.66], [3.63, 5.68, 43.11], [1.9, 5.02, 43.11], [1.06, 5.68, 41.57], [4.47, 5.02, 41.57], [3.63, 5.68, 40.02], [1.9, 5.02, 40.02], [1.06, 5.68, 38.47], [4.47, 5.02, 38.47], [3.63, 5.68, 36.92], [1.9, 5.03, 36.92], [1.04, 5.7, 35.4], [4.46, 5.02, 35.37], [3.61, 5.67, 33.8], [1.88, 5.03, 33.81], [0.77, 5.9, 32.59], [4.45, 4.96, 32.29], [1.74, 10.96, 49.06], [0.21, 10.14, 49.29], [4.49, 10.82, 47.8], [2.78, 10.15, 47.76], [1.92, 10.82, 46.18], [0.19, 10.16, 46.21], [4.49, 10.82, 44.66], [2.76, 10.16, 44.66], [1.92, 10.82, 43.11], [0.19, 10.16, 43.11], [4.49, 10.82, 41.57], [2.76, 10.16, 41.57], [1.92, 10.82, 40.02], [0.19, 10.16, 40.02], [4.49, 10.82, 38.47], [2.76, 10.16, 38.47], [1.92, 10.82, 36.92], [0.19, 10.16, 36.93], [4.47, 10.83, 35.4], [2.75, 10.15, 35.37], [1.91, 10.79, 33.79], [0.17, 10.17, 33.81], [4.2, 11.04, 32.61], [2.74, 10.11, 32.25], [3.46, 13.53, 49.06], [1.92, 12.7, 49.29], [1.06, 13.39, 47.8], [4.49, 12.71, 47.76], [3.63, 13.39, 46.18], [1.9, 12.73, 46.21], [1.07, 13.39, 44.66], [4.47, 12.73, 44.66], [3.63, 13.39, 43.11], [1.9, 12.73, 43.11], [1.06, 13.39, 41.57], [4.47, 12.73, 41.57], [3.63, 13.39, 40.02], [1.9, 12.73, 40.02], [1.06, 13.39, 38.47], [4.47, 12.73, 38.47], [3.64, 13.39, 36.92], [1.91, 12.73, 36.91], [1.09, 13.38, 35.35], [4.48, 12.74, 35.38], [3.67, 13.4, 33.79], [1.96, 12.69, 33.79], [1.12, 13.36, 32.24], [4.53, 12.75, 32.28]], "largest_force_eV_per_A": 0.012}, "notes_on_the_results": {"warnings": ["Alone, the slab of SiC has states deep in its gap, as a face that isn't fully reconstructed does. Its bare levels, the dipole and the work may therefore be far from a real surface's, and so may the line-up where the crystals hardly bond.", "The joined cell has rearranged, moving an atom of Ba in Ba₄As₂O by 2.5 Å, and another search could end elsewhere.", "The crystals have begun to react or mix, and the values include that. These atoms have lost at least half of their shortest bonds to their own crystal, and are bonded to the other: 1 Ba of Ba₄As₂O (from O to C)."]}, "run_times": ["structure search with the learned potential PET-MAD and D3 (207 atoms): 580 s on 16 vCPUs (AMD EPYC).", "r²SCAN+rVV10 potentials and edges of a bulk crystal in our DFT code, 2 runs (2 to 7 atoms): 6 s each on 16 vCPUs (AMD EPYC, Intel Xeon).", "HSE06 band edges of a bulk crystal in our DFT code, 2 runs (2 to 7 atoms): 8 to 10 s each on 16 vCPUs (AMD EPYC, Intel Xeon).", "r²SCAN+rVV10 relaxation of a slab in our DFT code, 3 runs (63 to 207 atoms): 87 to 638 s each on 16 vCPUs (AMD EPYC, Intel Xeon).", "r²SCAN+rVV10 single point of a slab in our DFT code, 3 runs (63 to 207 atoms): 56 to 251 s each on 16 vCPUs (Intel Xeon)."]}